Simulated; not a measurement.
{"material": "amorphous Si₈₂Al₁₈ oxynitride with 22% N", "family": "silicate, aluminate and oxynitride glasses", "design": {"Al": 18, "Mg": 0, "Sr": 0, "La": 0, "Y": 0, "Sc": 0, "Ta": 0, "Ti": 0, "nitrogen": 22}, "nominal_atomic_percent": {"Si": 30.14, "Al": 6.62, "O": 49.33, "N": 13.91}, "method": "One small cell of this glass, which a learned potential quenched from the melt. r²SCAN in the DFT code relaxed the atoms without spin, in a cell whose volume the potential had set, and HSE06 was run on the result. A gap lies between a cell's highest filled and lowest empty levels at Γ, so tail and defect states count. The formation energy is from the elements' crystals and O₂ and N₂ molecules, with no correction. The quench is many orders of magnitude faster than any real melt's, and the glass has no hydrogen or pores, so a deposited film may be denser or lighter. This composition may crystallise, unmix or lose nitrogen when it is really melted.", "check_against_measurements": "None of these values has been checked against measurements.", "atoms_in_the_cell": {"Al": 5, "N": 11, "O": 39, "Si": 24}, "shows_crystalline_order": false, "formation_energy_ev_per_atom": -2.417, "r2scan_gap_ev": 3.362, "hse06_gap_ev": 4.308, "relaxation": {"converged": true, "steps": 9, "energy_change_ev": -0.102, "largest_force_left_ev_per_angstrom": 0.014}, "structure_from_the_learned_potential": {"cubic_cell_side_angstrom": 10.171, "positions_angstrom": {"Al": [[3.014, 10.133, 4.307], [2.109, 0.057, 1.778], [4.607, 0.756, 1.366], [2.375, 1.764, 9.291], [5.387, 9.047, 4.952]], "N": [[2.869, 8.13, 1.534], [0.536, 10.014, 7.447], [0.693, 4.064, 4.079], [1.059, 1.588, 2.492], [0.56, 2.741, 6.891], [5.405, 9.277, 1.21], [0.295, 8.252, 0.556], [6.681, 9.726, 3.759], [1.684, 0.999, 5.103], [8.314, 6.253, 9.979], [10.049, 4.089, 9.577]], "O": [[0.343, 5.424, 6.451], [2.957, 1.298, 7.565], [1.697, 3.995, 1.594], [2.366, 6.788, 4.838], [7.947, 10.004, 7.098], [9.41, 5.162, 1.935], [7.687, 3.631, 0.699], [0.637, 1.631, 9.271], [1.419, 9.401, 3.344], [3.632, 6.569, 7.284], [9.179, 0.57, 4.081], [1.238, 6.591, 2.67], [9.496, 7.993, 6.219], [6.268, 7.237, 2.93], [4.577, 5.218, 5.149], [8.319, 2.302, 8.065], [5.793, 1.268, 7.614], [5.985, 4.555, 2.41], [5.429, 8.274, 6.502], [8.124, 6.025, 7.02], [2.598, 3.495, 9.377], [7.957, 8.575, 1.365], [3.871, 6.063, 2.904], [4.34, 0.247, 5.552], [3.182, 3.228, 3.644], [6.124, 6.738, 8.411], [4.204, 8.312, 9.102], [1.794, 5.976, 0.039], [7.301, 1.717, 5.514], [3.875, 8.515, 4.062], [3.065, 0.721, 0.344], [8.573, 8.219, 8.662], [4.556, 2.737, 5.945], [9.239, 6.187, 4.371], [5.067, 6.593, 0.738], [5.486, 2.209, 1.175], [3.592, 0.601, 2.786], [7.333, 2.24, 2.998], [2.549, 4.396, 5.984]], "Si": [[1.461, 7.229, 1.032], [5.359, 6.04, 2.255], [7.382, 1.34, 7.107], [1.267, 1.107, 6.718], [6.608, 3.14, 1.825], [8.92, 7.863, 0.254], [3.836, 3.762, 4.989], [0.062, 5.489, 3.278], [1.522, 4.361, 0.013], [4.38, 8.089, 0.553], [9.327, 6.427, 5.981], [0.879, 4.036, 5.823], [0.594, 0.639, 3.82], [1.663, 3.098, 2.931], [9.894, 2.714, 8.481], [2.918, 7.326, 3.294], [7.594, 1.006, 4.051], [6.615, 8.752, 2.298], [8.836, 4.745, 0.452], [4.855, 7.546, 7.806], [7.717, 6.693, 8.443], [9.333, 9.176, 7.333], [4.428, 1.356, 6.743], [3.283, 5.979, 5.857]]}}, "structure_relaxed_by_dft": {"cubic_cell_side_angstrom": 10.171, "positions_angstrom": {"Al": [[3.011, 10.141, 4.301], [2.104, 0.058, 1.778], [4.607, 0.774, 1.368], [2.376, 1.772, 9.292], [5.383, 9.017, 4.928]], "N": [[2.872, 8.141, 1.51], [0.51, 10.01, 7.395], [0.695, 4.064, 4.074], [1.052, 1.588, 2.472], [0.541, 2.737, 6.913], [5.398, 9.292, 1.199], [0.292, 8.284, 0.556], [6.666, 9.747, 3.742], [1.689, 1.036, 5.095], [8.318, 6.248, 9.993], [10.047, 4.066, 9.603]], "O": [[0.335, 5.413, 6.449], [2.956, 1.306, 7.563], [1.735, 4.013, 1.595], [2.38, 6.784, 4.856], [7.915, 9.975, 7.11], [9.448, 5.199, 1.932], [7.706, 3.63, 0.733], [0.644, 1.621, 9.296], [1.409, 9.431, 3.348], [3.646, 6.527, 7.297], [9.176, 0.6, 4.104], [1.281, 6.611, 2.672], [9.474, 7.99, 6.222], [6.27, 7.253, 2.924], [4.576, 5.18, 5.172], [8.325, 2.257, 8.089], [5.782, 1.263, 7.624], [5.991, 4.578, 2.404], [5.429, 8.227, 6.474], [8.138, 6.008, 7.035], [2.592, 3.504, 9.358], [7.948, 8.59, 1.345], [3.888, 6.075, 2.913], [4.347, 0.223, 5.56], [3.186, 3.231, 3.626], [6.141, 6.743, 8.426], [4.2, 8.302, 9.077], [1.763, 5.983, 0.03], [7.29, 1.699, 5.538], [3.856, 8.513, 4.051], [3.068, 0.73, 0.343], [8.583, 8.205, 8.675], [4.562, 2.711, 5.909], [9.253, 6.208, 4.365], [5.069, 6.609, 0.737], [5.49, 2.23, 1.186], [3.579, 0.603, 2.774], [7.336, 2.263, 3.023], [2.544, 4.373, 5.981]], "Si": [[1.467, 7.258, 0.997], [5.36, 6.057, 2.244], [7.377, 1.319, 7.124], [1.245, 1.11, 6.706], [6.612, 3.151, 1.844], [8.919, 7.868, 0.261], [3.823, 3.747, 4.983], [0.089, 5.5, 3.288], [1.526, 4.368, 0.015], [4.389, 8.1, 0.538], [9.326, 6.425, 5.981], [0.87, 4.017, 5.827], [0.586, 0.659, 3.814], [1.658, 3.095, 2.912], [9.892, 2.69, 8.511], [2.899, 7.314, 3.284], [7.59, 1.017, 4.064], [6.612, 8.766, 2.282], [8.845, 4.748, 0.469], [4.864, 7.518, 7.801], [7.733, 6.685, 8.453], [9.314, 9.171, 7.337], [4.424, 1.342, 6.738], [3.293, 5.95, 5.863]]}}, "run_times": ["a learned potential's quench at 7 K/ps in LAMMPS, 4 melts to a run, 4 runs (400 atoms): 2,938 to 5,329 s each on 4 vCPUs (AMD EPYC, Intel Xeon).", "a learned potential's quench of 6 small cells in LAMMPS (79 atoms): 406 s on 4 vCPUs (AMD EPYC).", "r²SCAN relaxation, 6 runs (79 to 84 atoms): 17 to 74 s each on 16 vCPUs (AMD EPYC, Intel Xeon).", "r²SCAN single point, 6 runs (79 to 84 atoms): 6 to 12 s each on 16 vCPUs (AMD EPYC, Intel Xeon).", "HSE06 single point, 6 runs (79 to 84 atoms): 13 to 37 s each on 16 vCPUs (AMD EPYC, Intel Xeon)."]}